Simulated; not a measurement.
{"material": "I4/mmm Y₂BiO₂(101) on C2/c Ta₂O₅(100)", "family": "metals on semiconductors and insulators", "design": {"substrate": "Ta2O5", "film": "Y2BiO2", "fit": 1}, "method": "One abrupt interface between two stoichiometric slabs in vacuum, at 0 K, with the film strained to the substrate. Indices are on the axes of each space group's standard setting. Each crystal was relaxed beforehand in r²SCAN+rVV10 in VASP. The learned potential PET-MAD ranked its faces and endings, and with D3 chose the arrangement, and but for magnetic metals and some other magnets set the film's thinning and inner displacements and each slab's far face, which DFT holds as they are. r²SCAN+rVV10 in our DFT code (PAW, 480 eV, dipole correction) relaxed up to 6 Å on each side of the interface, and the same atoms of each slab alone, for up to three pairs of endings. The values are those of the pair with the highest work of separation less the cost of its two cuts, which is the potential's less what the bare slabs gain in DFT. Band edges are those of the unstrained bulk crystals in HSE06, plus any spin–orbit shift from r²SCAN in VASP, lined up by the atoms' potentials in each slab's middle, and followed to the interface along any field there.", "check_against_measurements": {"summary": "The barriers were compared with published measurements on 249 pairs, whatever face was measured and with a pair's two barriers related by its measured gap, and were 0.45 eV off for electrons and 0.53 for holes (root mean square), with the largest misses on wide gaps. Their differences between two substrates under one metal beat predicting none, though for electrons only narrowly without the gaps of over 5 eV, but those between two metals on one substrate didn't: they were 0.44 eV off against 0.38, though 70% of those measured at 0.2 eV or more had the right sign. The works were compared with those of 62 pairs, mostly from liquid drops on ceramics or glass and then raised by 28% (the median by which the solid metals' calculated surface energies exceed their liquids' measured surface tensions), and were 0.76 J/m² too high on average, most of all on nitrides, SiC and diamond, and their differences were worse than predicting none (1.04 against 0.54 J/m²). The dipole is unchecked. Where two metals' barriers were calculated to differ by 0.65 eV or more, the measured difference was typically a third of that, so a ranking of metals is the calculation's, and may not hold in real contacts. The 25 electron barriers that were calculated at 0.6 eV or less, with 1.5 eV or more for holes, were 0.5 eV too low on average. About a fifth of the library was added after this comparison: most of its magnets, ordered alloys and semimetals, every crystal of over 24 atoms, and those with Pr, Nd or a noble gas. Eleven electron barriers with those metals, seven of them Cr's, were then 0.77 eV off, or 0.43 without Cr on BN, which was 2.2 eV too low. Three more were stopped unfinished.", "properties": {"electron barrier": {"bar": "missed, with an error in a change of substrate of 0.63 eV, against a bar of 0.40 and 1.31 for predicting no change", "least_change_taken_as_resolved": "0.65 eV"}, "hole barrier": {"bar": "missed, with an error in a change of substrate of 0.80 eV, against a bar of 0.40 and 1.71 for predicting no change", "least_change_taken_as_resolved": "0.8 eV"}}, "failed": {"a barrier's change between two metals on one substrate": "an error of 0.44 eV, against a bar of 0.40 and 0.38 for predicting no change", "work of separation": "an error in a change of 1.04 J/m², against a bar of 0.45 and 0.54 for predicting no change"}}, "known_limit": "Against measurements of liquid metals on crystals with a gap, this method's works of separation did worse than predicting no change. They are those of ideal, clean faces, and can be many times the measured ones, above all on diamond, SiC and nitrides. Our DFT code often warns that a k-mesh, which is shifted off Γ, lacks the crystal's symmetry. For 107 bulk crystals with that warning, the HSE06 gaps were within 0.1 eV of VASP's. Its effect on the slabs is untested.", "warnings": ["This is the B form of Ta₂O₅, which is made under pressure, and not the form of usual films.", "Nothing tests how far the two crystals would react in time, or whether this interface could be grown. Other faces, endings or oxygen contents can give very different values."], "caution": "Some of these results are doubtful; see the notes after them.", "substrate": {"formula": "Ta2O5", "space_group": "C2/c", "lattice_lengths_A": [12.798, 4.838, 5.511], "face": "(100)", "cells_in_the_ending": 1, "outer_planes_before_relaxing": "O₂, Ta₂ at 0.8 Å, O₂ at 1.2 Å, O₂ at 2.5 Å", "on_the_relaxed_bare_face": "each element's outermost atom lies at a depth of 0.0 Å for O and 0.8 Å for Ta", "hse06_gap_eV": 4.69, "r2scan_rvv10_gap_without_spin_orbit_coupling_eV": 3.68, "spin_orbit_coupling_included": true, "bare_ionisation_energy_eV": 8.89, "bare_electron_affinity_eV": 4.2}, "film": {"formula": "Y2BiO2", "space_group": "I4/mmm", "lattice_lengths_A": [3.855, 3.855, 13.401], "face": "(101)", "cells_in_the_ending": 1, "outer_planes_before_relaxing": "O, Y at 0.3 Å, Y at 1.5 Å, O at 1.9 Å", "on_the_relaxed_bare_face": "each element's outermost atom lies at a depth of 0.0 Å for O, 0.5 Å for Y and 2.5 Å for Bi", "note": "The lattice lengths are the unstrained crystal's, and the bare levels the strained film's.", "bare_work_function_eV": 2.13}, "fit": "3 cells of Y₂BiO₂(101) on 3 of Ta₂O₅(100), with [11-1] along [011], in 80.0 Å² and 186 atoms; the film is strained by +4.0% and −4.7% in the plane and +1.1% along its normal", "values": {"electron_barrier_eV": 0.3, "hole_barrier_eV": 4.39, "work_of_separation_J_per_m2": 1.66, "shortest_distance_across_A": 1.88, "interface_dipole_eV": -2.38}, "standard_errors": {"electron_barrier_eV": 0.2, "hole_barrier_eV": 0.2, "interface_dipole_eV": 0.2}, "definitions": {"electron_barrier_eV": "The substrate's conduction edge less the Fermi level.", "hole_barrier_eV": "The Fermi level less the substrate's valence edge.", "work_of_separation_J_per_m2": "The energy to part the interface into two relaxed slabs, with the film still strained.", "shortest_distance_across_A": "The shortest distance between an atom of the substrate and one of the film.", "interface_dipole_eV": "How far joining raises the film's levels against the substrate's, from where a common vacuum level puts them.", "standard_errors": "Rough allowances for tied endings, a field in a slab, charge in r²SCAN's bands or a semimetal's gap on the k-mesh. They aren't statistical, and leave out the method's own error."}, "search": ["the learned potential PET-MAD, with D3's dispersion, relaxed 48 placings of 3 pairs of endings, and has a work of separation of 1.83 J/m² for this one", "Ta₂O₅ ends, before relaxing and in one cell of its face, in O₂, Ta₂ at 0.8 Å, O₂ at 1.2 Å, O₂ at 2.5 Å", "Y₂BiO₂ ends, before relaxing and in one cell of its face, in O, Y at 0.3 Å, Y at 1.5 Å, O at 1.9 Å"], "other_endings": ["in the same DFT with Y₂BiO₂ ending in Y, O at 0.3 Å, Bi at 1.2 Å, O at 2.2 Å, which ranks 0.31 J/m² behind: electron barrier 0.32 eV, hole barrier 4.37 eV, dipole −1.68 eV and work of separation 1.44 J/m², with a bare work function of 2.84 eV for Y₂BiO₂ and O–Ta nearest across (its joined cell's furthest atom, of Y, moved 1.22 Å; less sure, for charge in r²SCAN's own bands and a rearranged joined cell)", "in the same DFT with Y₂BiO₂ ending in Bi, O at 0.9 Å, Y at 1.2 Å, Y at 2.5 Å, which ranks 0.68 J/m² behind: electron barrier 0.27 eV, hole barrier 4.42 eV, dipole −0.83 eV and work of separation 0.96 J/m², with a bare work function of 3.64 eV for Y₂BiO₂ and O–Ta nearest across (its joined cell's furthest atom, of Y, moved 1.28 Å; less sure, for charge in r²SCAN's own bands and a rearranged joined cell)"], "bonding": "shortest distance across 1.88 Å (O–Ta, the film's atom first); contacts within 1.17 times their covalent radii and 0.7 Å of both atoms' shortest: O–Ta 3.8 per nm² at 1.88–2.10 Å, Y–O 10.0 per nm² at 2.24–2.92 Å, Y–Ta 1.3 per nm² at 4.02 Å", "structure": {"cell_A": [[4.838, 5.511, 0.0], [-9.676, 5.511, 0.0], [0.0, 0.0, 46.08]], "symbols": "O O Ta Ta O O O O O O Ta Ta O O O O Ta Ta O O O O O O Ta Ta O O O O Ta Ta O O O O O O Ta Ta O O O O Ta Ta O O O O O O Ta Ta O O O O Ta Ta O O O O O O Ta Ta O O O O Ta Ta O O O O O O Ta Ta O O O O Ta Ta O O O O O O Ta Ta O O O O Ta Ta O O O O O O Ta Ta O O O O Ta Ta O O O O O O Ta Ta O O Bi O Y Y O Bi O Y Y O Bi O Y Y O Bi O Y Y O Bi O Y Y O Bi O Y Y O Bi O Y Y O Bi O Y Y O Bi O Y Y O Bi O Y Y O Bi O Y Y O Bi O Y Y O", "substrate_atoms": 126, "positions_from_the_learned_potential_A": [[-4.7, 10.65, 6.92], [-0.15, 7.9, 6.92], [-3.76, 9.16, 7.73], [-1.08, 6.4, 7.73], [-2.57, 7.63, 7.73], [-7.12, 4.88, 7.73], [-0.5, 6.5, 9.52], [-4.35, 9.25, 9.52], [-2.14, 8.37, 10.86], [-2.7, 5.62, 10.86], [-1.19, 6.85, 11.25], [-3.64, 9.61, 11.26], [-5.19, 5.05, 12.07], [-4.49, 7.8, 12.07], [-2.07, 6.73, 13.17], [-2.77, 9.49, 13.17], [-6.07, 4.94, 13.99], [-3.61, 7.7, 13.99], [-5.11, 3.41, 14.38], [-4.56, 6.17, 14.38], [-2.88, 8.06, 15.72], [-6.8, 5.3, 15.72], [-4.56, 9.95, 17.07], [-0.27, 7.19, 17.07], [-3.61, 8.42, 17.45], [-1.23, 5.66, 17.45], [-2.77, 6.63, 18.27], [-2.07, 9.39, 18.27], [-4.5, 8.31, 19.39], [-0.36, 5.54, 19.38], [-3.59, 6.5, 20.09], [-6.0, 3.77, 20.27], [-7.54, 4.97, 20.6], [-2.15, 7.75, 20.63], [-5.35, 4.14, 22.04], [-4.42, 6.85, 21.88], [-2.23, 5.96, 23.89], [-2.59, 8.63, 23.4], [-5.99, 4.22, 23.92], [-3.74, 7.14, 23.54], [-0.1, 8.22, 24.65], [-9.44, 5.44, 24.55], [0.14, 5.14, 6.92], [-4.99, 7.9, 6.92], [1.07, 3.65, 7.73], [-5.92, 6.4, 7.73], [-7.41, 7.63, 7.73], [2.56, 4.88, 7.73], [-5.33, 6.5, 9.52], [0.49, 3.74, 9.52], [-6.98, 8.37, 10.86], [-7.54, 5.62, 10.86], [-6.03, 6.85, 11.25], [1.2, 4.09, 11.26], [-5.19, 10.56, 12.07], [0.35, 2.29, 12.07], [-6.91, 6.73, 13.17], [2.07, 3.98, 13.17], [3.61, 4.94, 13.99], [1.23, 2.19, 13.99], [-5.11, 8.93, 14.38], [0.27, 0.66, 14.38], [1.96, 2.55, 15.72], [2.88, 5.3, 15.72], [0.27, 4.44, 17.07], [-5.11, 7.19, 17.07], [1.23, 2.91, 17.45], [-6.07, 5.66, 17.45], [-7.6, 6.63, 18.27], [2.77, 3.88, 18.27], [0.35, 2.79, 19.41], [-5.18, 5.55, 19.41], [-8.47, 6.48, 20.16], [-6.06, 9.24, 20.11], [2.13, 4.98, 20.61], [-6.98, 7.74, 20.61], [-5.33, 9.67, 21.9], [0.58, 1.31, 21.97], [-6.77, 6.06, 23.6], [2.24, 3.25, 23.83], [3.72, 4.4, 23.6], [1.22, 1.46, 23.74], [-4.98, 8.31, 24.48], [0.21, 5.38, 24.52], [-4.7, 5.14, 6.92], [-0.15, 2.39, 6.92], [-3.76, 3.65, 7.73], [-1.08, 0.89, 7.73], [-2.57, 2.12, 7.73], [-2.28, 4.88, 7.73], [-0.5, 0.99, 9.52], [-4.35, 3.74, 9.52], [-2.14, 2.86, 10.86], [2.14, 5.62, 10.86], [-1.19, 1.34, 11.25], [-3.64, 4.09, 11.26], [-0.35, 5.05, 12.07], [0.35, 7.8, 12.07], [-2.07, 1.22, 13.17], [-2.77, 3.98, 13.17], [-1.23, 4.94, 13.99], [-3.61, 2.19, 13.99], [-0.27, 3.41, 14.38], [0.27, 6.17, 14.38], [-2.88, 2.55, 15.72], [-1.96, 5.3, 15.72], [-4.56, 4.44, 17.07], [-0.27, 1.68, 17.07], [-3.61, 2.91, 17.45], [3.61, 5.66, 17.45], [2.07, 6.63, 18.27], [-2.07, 3.88, 18.27], [-4.49, 2.8, 19.42], [4.48, 5.56, 19.4], [1.2, 6.49, 20.11], [-1.21, 3.72, 20.15], [-2.72, 4.97, 20.6], [-2.15, 2.2, 20.61], [-0.57, 4.18, 21.9], [0.34, 6.8, 21.88], [2.62, 5.98, 23.67], [-2.8, 3.07, 23.3], [-1.35, 4.17, 23.62], [0.95, 6.93, 23.6], [-0.23, 2.7, 24.18], [-4.47, 5.75, 24.84], [-1.99, 3.31, 39.16], [-0.33, 6.65, 39.0], [0.78, 4.84, 38.68], [3.6, 6.09, 37.33], [1.43, 6.02, 36.98], [-1.59, 4.06, 36.11], [3.37, 5.7, 35.13], [1.2, 5.64, 34.79], [-0.68, 1.61, 33.58], [1.99, 7.06, 33.25], [-1.1, 5.05, 32.32], [-0.95, 1.19, 31.4], [1.71, 6.64, 31.07], [-0.11, 2.63, 29.84], [-2.28, 2.66, 29.47], [-0.32, 6.11, 28.41], [-0.34, 2.25, 27.58], [-2.48, 2.33, 27.34], [0.54, 3.68, 26.1], [-1.72, 3.85, 25.75], [1.24, 1.47, 39.16], [2.9, 4.81, 39.0], [-5.67, 8.51, 38.68], [-2.85, 9.77, 37.33], [-5.02, 9.7, 36.98], [1.64, 2.22, 36.11], [-3.08, 9.37, 35.13], [-5.25, 9.31, 34.79], [-7.13, 5.28, 33.58], [-4.46, 10.73, 33.25], [2.13, 3.21, 32.32], [-7.4, 4.86, 31.4], [-4.74, 10.31, 31.07], [-6.6, 6.32, 29.9], [-8.77, 6.24, 29.48], [2.79, 4.34, 28.28], [-6.75, 5.87, 27.78], [-8.92, 5.81, 27.28], [-6.02, 6.9, 25.98], [-8.1, 7.25, 25.78], [-5.21, 5.15, 39.16], [-3.55, 8.49, 39.0], [-2.44, 6.68, 38.68], [0.37, 7.93, 37.33], [-1.8, 7.86, 36.98], [-4.81, 5.9, 36.11], [0.14, 7.54, 35.13], [-2.02, 7.48, 34.79], [-3.9, 3.45, 33.58], [-1.24, 8.89, 33.25], [-4.32, 6.88, 32.32], [-4.18, 3.03, 31.4], [-1.51, 8.48, 31.07], [-3.39, 4.52, 29.91], [-5.53, 4.39, 29.59], [-3.92, 8.0, 28.37], [-3.71, 4.19, 27.58], [-5.91, 3.78, 27.52], [-2.69, 5.63, 26.32], [-6.7, 4.54, 25.66]], "relaxed_positions_A": [[-4.7, 10.65, 6.92], [-0.15, 7.9, 6.92], [-3.76, 9.16, 7.73], [-1.08, 6.4, 7.73], [-2.57, 7.63, 7.73], [-7.12, 4.88, 7.73], [-0.5, 6.5, 9.52], [-4.35, 9.25, 9.52], [-2.14, 8.37, 10.86], [-2.7, 5.62, 10.86], [-1.19, 6.85, 11.25], [-3.64, 9.61, 11.26], [-5.19, 5.05, 12.07], [-4.49, 7.8, 12.07], [-2.07, 6.73, 13.17], [-2.77, 9.49, 13.17], [-6.07, 4.94, 13.99], [-3.61, 7.7, 13.99], [-5.11, 3.41, 14.38], [-4.56, 6.17, 14.38], [-2.88, 8.06, 15.72], [-6.8, 5.3, 15.72], [-4.56, 9.95, 17.07], [-0.27, 7.19, 17.07], [-3.61, 8.42, 17.45], [-1.23, 5.66, 17.45], [-2.77, 6.63, 18.27], [-2.07, 9.39, 18.27], [-4.5, 8.33, 19.37], [-0.36, 5.56, 19.37], [-3.63, 6.53, 20.14], [-6.0, 3.8, 20.29], [-7.52, 5.0, 20.59], [-2.18, 7.76, 20.6], [-5.41, 4.02, 22.06], [-4.5, 6.77, 21.87], [-2.46, 5.81, 23.9], [-2.71, 8.41, 23.32], [-6.28, 4.1, 23.93], [-3.98, 7.01, 23.62], [-0.14, 8.32, 24.68], [-9.35, 5.58, 24.55], [0.14, 5.14, 6.92], [-4.99, 7.9, 6.92], [1.07, 3.65, 7.73], [-5.92, 6.4, 7.73], [-7.41, 7.63, 7.73], [2.56, 4.88, 7.73], [-5.33, 6.5, 9.52], [0.49, 3.74, 9.52], [-6.98, 8.37, 10.86], [-7.54, 5.62, 10.86], [-6.03, 6.85, 11.25], [1.2, 4.09, 11.26], [-5.19, 10.56, 12.07], [0.35, 2.29, 12.07], [-6.91, 6.73, 13.17], [2.07, 3.98, 13.17], [3.61, 4.94, 13.99], [1.23, 2.19, 13.99], [-5.11, 8.93, 14.38], [0.27, 0.66, 14.38], [1.96, 2.55, 15.72], [2.88, 5.3, 15.72], [0.27, 4.44, 17.07], [-5.11, 7.19, 17.07], [1.23, 2.91, 17.45], [-6.07, 5.66, 17.45], [-7.6, 6.63, 18.27], [2.77, 3.88, 18.27], [0.35, 2.82, 19.39], [-5.19, 5.55, 19.38], [-8.48, 6.52, 20.18], [-6.04, 9.29, 20.15], [2.13, 5.01, 20.59], [-6.97, 7.77, 20.59], [-5.29, 9.76, 21.9], [0.61, 1.34, 21.96], [-6.71, 5.97, 23.49], [2.3, 3.32, 23.56], [3.78, 4.55, 23.62], [1.4, 1.59, 23.7], [-5.02, 8.46, 24.47], [0.08, 5.45, 24.51], [-4.7, 5.14, 6.92], [-0.15, 2.39, 6.92], [-3.76, 3.65, 7.73], [-1.08, 0.89, 7.73], [-2.57, 2.12, 7.73], [-2.28, 4.88, 7.73], [-0.5, 0.99, 9.52], [-4.35, 3.74, 9.52], [-2.14, 2.86, 10.86], [2.14, 5.62, 10.86], [-1.19, 1.34, 11.25], [-3.64, 4.09, 11.26], [-0.35, 5.05, 12.07], [0.35, 7.8, 12.07], [-2.07, 1.22, 13.17], [-2.77, 3.98, 13.17], [-1.23, 4.94, 13.99], [-3.61, 2.19, 13.99], [-0.27, 3.41, 14.38], [0.27, 6.17, 14.38], [-2.88, 2.55, 15.72], [-1.96, 5.3, 15.72], [-4.56, 4.44, 17.07], [-0.27, 1.68, 17.07], [-3.61, 2.91, 17.45], [3.61, 5.66, 17.45], [2.07, 6.63, 18.27], [-2.07, 3.88, 18.27], [-4.49, 2.81, 19.4], [4.48, 5.58, 19.38], [1.19, 6.53, 20.14], [-1.21, 3.76, 20.17], [-2.72, 5.0, 20.58], [-2.15, 2.22, 20.6], [-0.57, 4.17, 21.91], [0.36, 6.79, 21.9], [2.58, 6.04, 23.86], [-2.8, 3.04, 23.28], [-1.36, 4.14, 23.65], [0.91, 6.98, 23.64], [-0.14, 2.73, 24.18], [-4.57, 5.99, 25.24], [-1.79, 3.23, 39.07], [-0.13, 6.57, 38.9], [0.98, 4.76, 38.58], [3.8, 6.01, 37.24], [1.63, 5.95, 36.89], [-1.39, 3.98, 36.02], [3.56, 5.62, 35.04], [1.4, 5.56, 34.69], [-0.48, 1.53, 33.49], [2.19, 6.98, 33.16], [-0.9, 4.97, 32.23], [-0.75, 1.11, 31.31], [1.91, 6.56, 30.98], [0.07, 2.49, 29.71], [-2.1, 2.56, 29.37], [-0.23, 6.13, 28.35], [-0.16, 2.18, 27.44], [-2.32, 2.24, 27.24], [0.62, 3.75, 26.08], [-1.66, 3.83, 25.71], [1.44, 1.4, 39.07], [3.1, 4.73, 38.9], [-5.47, 8.44, 38.58], [-2.65, 9.69, 37.24], [-4.82, 9.62, 36.89], [1.84, 2.15, 36.02], [-2.89, 9.3, 35.04], [-5.05, 9.24, 34.69], [-6.93, 5.21, 33.49], [-4.26, 10.65, 33.16], [2.33, 3.13, 32.23], [-7.2, 4.79, 31.31], [-4.54, 10.24, 30.98], [-6.41, 6.22, 29.82], [-8.57, 6.14, 29.33], [2.92, 4.46, 28.21], [-6.51, 5.9, 27.63], [-8.64, 5.76, 27.0], [-5.76, 7.51, 26.39], [-7.81, 7.4, 25.69], [-5.01, 5.07, 39.07], [-3.35, 8.41, 38.9], [-2.24, 6.6, 38.58], [0.57, 7.85, 37.24], [-1.6, 7.79, 36.89], [-4.62, 5.82, 36.02], [0.34, 7.46, 35.04], [-1.82, 7.4, 34.69], [-3.7, 3.37, 33.49], [-1.04, 8.82, 33.16], [-4.12, 6.81, 32.23], [-3.98, 2.95, 31.31], [-1.31, 8.4, 30.98], [-3.21, 4.42, 29.82], [-5.36, 4.32, 29.46], [-3.52, 7.89, 28.55], [-3.52, 4.11, 27.53], [-5.69, 3.84, 27.32], [-2.61, 5.63, 26.3], [-7.05, 4.31, 25.62]], "largest_force_eV_per_A": 0.076}, "notes_on_the_results": {"warnings": ["The Fermi level has reached r²SCAN's own conduction band, whose carriers hold it back, so the barriers are less sure. The edges are read just behind the relaxed atoms.", "The joined cell has rearranged, moving an atom of O in Y₂BiO₂ by 2.4 Å, and another search could end elsewhere.", "The crystals have begun to react or mix, and the values include that. These atoms have lost at least half of their shortest bonds to their own crystal, and are bonded to the other: 1 O of Ta₂O₅ (from Ta to Y)."]}, "run_times": ["structure search with the learned potential PET-MAD and D3 (186 atoms): 561 s on 16 vCPUs (AMD EPYC).", "r²SCAN+rVV10 potentials and edges of a bulk crystal in our DFT code (14 atoms): 9 s on 16 vCPUs (Intel Xeon).", "HSE06 band edges of a bulk crystal in our DFT code (14 atoms): 10 s on 16 vCPUs (AMD EPYC).", "r²SCAN+rVV10 relaxation of a slab in our DFT code, 7 runs (60 to 186 atoms): 69 to 923 s each on 16 vCPUs (Intel Xeon).", "r²SCAN+rVV10 single point of a slab in our DFT code, 3 runs (186 atoms): 301 to 369 s each on 60 vCPUs (Intel Xeon).", "r²SCAN+rVV10 single point of a slab in our DFT code, 4 runs (60 to 126 atoms): 126 to 497 s each on 16 vCPUs (Intel Xeon)."]}